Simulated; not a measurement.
{"material": "I4/mmm Bi₂O₂Se(103) on Ibam SiS₂(110)", "family": "junctions of semiconductors and insulators", "design": {"substrate": "SiS2", "film": "Bi2O2Se", "fit": 1}, "method": "One abrupt interface between two stoichiometric slabs in vacuum, at 0 K, with the film strained to the substrate. Indices are on the axes of each space group's standard setting. Each crystal was relaxed beforehand in r²SCAN+rVV10 in VASP. The learned potential PET-MAD ranked its faces and endings, and with D3 chose the arrangement, and but for magnetic metals and some other magnets set the film's thinning and inner displacements and each slab's far face, which DFT holds as they are. r²SCAN+rVV10 in our DFT code (PAW, 480 eV, dipole correction) relaxed up to 6 Å on each side of the interface, and the same atoms of each slab alone, for up to three pairs of endings. The values are those of the pair with the highest work of separation less the cost of its two cuts, which is the potential's less what the bare slabs gain in DFT. Band edges are those of the unstrained bulk crystals in HSE06, plus any spin–orbit shift, lined up by the atoms' potentials in each slab's middle, and followed to the interface along any field there. The spin–orbit shifts of Bi₂O₂Se are HSE06's own, on that build. They're how far the whole zone's edges move, against the mean potential, when the coupling is turned on.", "check_against_measurements": {"summary": "The valence offsets were compared with published measurements on 103 pairs, whatever face was measured, and the conduction offsets on 40, many of them derived from measured gaps. They were 0.91 and 0.93 eV off (root mean square). Half of the valence offsets were within 0.38 eV, but 19 missed by over 1 eV, and the worst by 3.9 eV. Sorted afterwards, those with a face that is said to be made neutral by a partly filled plane, or with a warning of a field, did no better than predicting no change, and those with a gap of over 6 eV were about 1.2 eV off. The work and the dipole are unchecked. About a fifth of the library was added after this comparison: most of its magnets, ordered alloys and semimetals, every crystal of over 24 atoms, and those with Pr, Nd or a noble gas.", "properties": {"valence offset": {"bar": "missed, with a mean error in a change of 0.92 eV, against a bar of 0.35 and 1.76 for predicting no change", "least_change_taken_as_resolved": "0.95 eV"}, "conduction offset": {"bar": "missed, with a mean error in a change of 0.70 eV, against a bar of 0.35 and 1.42 for predicting no change", "least_change_taken_as_resolved": "0.95 eV"}}}, "known_limit": "Our DFT code often warns that a k-mesh, which is shifted off Γ, lacks the crystal's symmetry. For 107 bulk crystals with that warning, the HSE06 gaps were within 0.1 eV of VASP's. Its effect on the slabs is untested.", "warnings": ["Nothing tests how far the two crystals would react in time, or whether this interface could be grown. Other faces, endings or oxygen contents can give very different values."], "caution": "Some of these results are doubtful; see the notes after them.", "substrate": {"formula": "SiS2", "space_group": "Ibam", "lattice_lengths_A": [5.58, 9.494, 5.525], "face": "(110)", "cells_in_the_ending": 1, "outer_planes_before_relaxing": "S, S at 1.1 Å, Si₂ at 1.6 Å, S at 2.0 Å", "on_the_relaxed_bare_face": "each element's outermost atom lies at a depth of 0.0 Å for S and 1.6 Å for Si", "hse06_gap_eV": 3.87, "r2scan_rvv10_gap_without_spin_orbit_coupling_eV": 3.13, "spin_orbit_coupling_included": false, "bare_ionisation_energy_eV": 6.86, "bare_electron_affinity_eV": 2.99}, "film": {"formula": "Bi2O2Se", "space_group": "I4/mmm", "lattice_lengths_A": [3.884, 3.884, 12.224], "face": "(103)", "cells_in_the_ending": 1, "outer_planes_before_relaxing": "O, BiSe at 0.6 Å, Bi at 0.9 Å, O at 1.4 Å", "on_the_relaxed_bare_face": "each element's outermost atom lies at a depth of 0.0 Å for O, 0.7 Å for Bi and 1.0 Å for Se", "note": "The lattice lengths are the unstrained crystal's, and the bare levels the strained film's.", "hse06_gap_eV": 0.86, "r2scan_rvv10_gap_without_spin_orbit_coupling_eV": 0.85, "spin_orbit_coupling_included": true, "bare_ionisation_energy_eV": 5.52, "bare_electron_affinity_eV": 4.66}, "fit": "4 cells of Bi₂O₂Se(103) on 4 of SiS₂(110), with [3-3-1] along [1-1-3], in 121.7 Å² and 256 atoms; the film is strained by −2.9% and −4.5% in the plane and +4.7% along its normal", "values": {"valence_offset_eV": 1.52, "conduction_offset_eV": -1.5, "work_of_separation_J_per_m2": 0.21, "shortest_distance_across_A": 2.77, "interface_dipole_eV": 0.17, "alignment": "straddling (type I), with the lower conduction edge in Bi₂O₂Se and the higher valence edge in Bi₂O₂Se"}, "standard_errors": {}, "definitions": {"valence_offset_eV": "The film's valence edge less the substrate's.", "conduction_offset_eV": "The film's conduction edge less the substrate's.", "work_of_separation_J_per_m2": "The energy to part the interface into two relaxed slabs, with the film still strained.", "shortest_distance_across_A": "The shortest distance between an atom of the substrate and one of the film.", "interface_dipole_eV": "How far joining raises the film's levels against the substrate's, from where a common vacuum level puts them."}, "search": ["the learned potential PET-MAD, with D3's dispersion, relaxed 32 placings, and has a work of separation of 0.24 J/m² for this one", "SiS₂ ends, before relaxing and in one cell of its face, in S, S at 1.1 Å, Si₂ at 1.6 Å, S at 2.0 Å", "Bi₂O₂Se ends, before relaxing and in one cell of its face, in O, BiSe at 0.6 Å, Bi at 0.9 Å, O at 1.4 Å"], "other_endings": [], "bonding": "shortest distance across 2.77 Å (O–S, the film's atom first); contacts within 1.17 times their covalent radii and 0.7 Å of both atoms' shortest: none", "structure": {"cell_A": [[-8.287, 5.506, 0.0], [-5.525, -11.012, 0.0], [0.0, 0.0, 56.0]], "symbols": "S S Si Si S S S S Si Si S S S S Si Si S S S S Si Si S S S S Si Si S S S S Si Si S S S S Si Si S S S S Si Si S S S S Si Si S S S S Si Si S S S S Si Si S S S S Si Si S S S S Si Si S S S S Si Si S S S S Si Si S S S S Si Si S S O Bi Se Bi O O Bi Se Bi O O Bi Se Bi O O Bi Se Bi O O Bi Se Bi O O Bi Se Bi O O Bi Se Bi O O Bi Se Bi O O Bi Se Bi O O Bi Se Bi O O Bi Se Bi O O Bi Se Bi O O Bi Se Bi O O Bi Se Bi O O Bi Se Bi O O Bi Se Bi O O Bi Se Bi O O Bi Se Bi O O Bi Se Bi O O Bi Se Bi O O Bi Se Bi O O Bi Se Bi O O Bi Se Bi O O Bi Se Bi O O Bi Se Bi O O Bi Se Bi O O Bi Se Bi O O Bi Se Bi O O Bi Se Bi O O Bi Se Bi O O Bi Se Bi O O Bi Se Bi O", "substrate_atoms": 96, "positions_from_the_learned_potential_A": [[-8.29, -2.88, 7.02], [-5.53, -0.98, 8.26], [-9.67, -2.56, 8.62], [-6.91, -2.56, 8.62], [-5.53, -4.15, 8.96], [-8.29, -2.24, 10.21], [-5.52, -0.23, 11.9], [-5.52, -3.79, 13.04], [-4.14, -5.36, 13.48], [-6.91, -5.36, 13.48], [-8.29, -1.42, 13.91], [-8.29, -4.98, 15.05], [-5.52, -3.06, 16.71], [-8.29, -1.11, 17.85], [-6.91, -2.68, 18.29], [-9.67, -2.68, 18.29], [-8.29, -4.24, 18.72], [-5.52, -2.29, 19.87], [-8.35, -0.35, 21.53], [-8.3, -3.95, 22.47], [-6.94, -5.53, 22.91], [-4.17, -5.46, 23.13], [-5.52, -1.55, 23.53], [-5.7, -5.16, 24.59], [-2.76, -2.88, 7.02], [-8.29, 4.53, 8.26], [-4.14, -2.56, 8.62], [-1.39, -2.56, 8.62], [-8.29, 1.35, 8.96], [-2.77, -2.24, 10.21], [-8.29, 5.27, 11.9], [-8.29, 1.71, 13.04], [-6.91, 0.15, 13.48], [-9.67, 0.15, 13.48], [-2.76, -1.42, 13.91], [-2.76, -4.98, 15.05], [-8.29, 2.45, 16.71], [-2.76, -1.11, 17.85], [-1.38, -2.68, 18.29], [-4.14, -2.68, 18.29], [-2.76, -4.24, 18.72], [-8.29, 3.22, 19.87], [-2.64, -0.33, 21.66], [-2.79, -3.85, 22.82], [-9.68, 0.07, 23.16], [-6.91, 0.01, 23.06], [-8.27, 4.12, 23.9], [-8.22, 0.44, 24.66], [-5.53, 2.63, 7.02], [-8.29, -6.49, 8.26], [-6.91, 2.94, 8.62], [-9.67, -8.07, 8.62], [-2.76, 1.35, 8.96], [-5.53, 3.26, 10.21], [-8.29, -5.74, 11.9], [-2.76, 1.71, 13.04], [-1.38, 0.15, 13.48], [-4.14, 0.15, 13.48], [-11.05, -6.92, 13.91], [-5.52, 0.53, 15.05], [-8.29, -8.57, 16.71], [-11.05, -6.62, 17.85], [-9.67, -8.18, 18.29], [-6.91, 2.83, 18.29], [-5.52, 1.26, 18.72], [-8.29, -7.81, 19.87], [-11.24, -5.84, 21.57], [-5.52, 1.57, 22.62], [-4.15, 0.03, 23.13], [-1.39, 0.13, 23.32], [-8.34, -7.1, 23.32], [-2.87, 0.49, 24.8], [-5.53, -8.38, 7.02], [-11.05, -0.98, 8.26], [-6.91, -8.07, 8.62], [-4.15, -8.07, 8.62], [-11.05, -4.15, 8.96], [-5.53, -7.75, 10.21], [-11.05, -0.23, 11.9], [-11.05, -3.79, 13.04], [-9.67, -5.36, 13.48], [-12.43, -5.36, 13.48], [-5.52, -6.92, 13.91], [-5.52, -10.48, 15.05], [-11.05, -3.06, 16.71], [-5.52, -6.62, 17.85], [-4.14, -8.18, 18.29], [-6.91, -8.18, 18.29], [-5.52, -9.75, 18.72], [-11.05, -2.3, 19.87], [-5.43, -5.87, 21.45], [-5.53, -9.29, 22.95], [-12.44, -5.38, 23.27], [-9.67, -5.49, 22.97], [-11.06, -1.48, 23.66], [-10.88, -4.97, 24.67], [-10.85, -4.06, 48.98], [-9.96, -6.26, 48.28], [-7.39, -7.68, 48.04], [-9.41, -2.62, 48.09], [-8.64, -4.57, 47.42], [-9.88, -6.47, 46.06], [-9.02, -8.58, 45.46], [-11.18, -3.32, 45.33], [-8.5, -4.9, 45.14], [-7.67, -6.97, 44.51], [-3.35, 2.06, 43.15], [-9.41, -2.77, 42.48], [-10.19, -5.75, 42.37], [-7.51, -7.35, 42.27], [-6.66, -9.42, 41.6], [-9.27, -3.09, 40.21], [-8.42, -5.17, 39.54], [-9.2, -8.15, 39.43], [-11.36, -2.87, 39.33], [-10.51, -4.94, 38.65], [-8.28, -5.5, 37.27], [-7.43, -7.57, 36.59], [-9.6, -2.29, 36.49], [-10.38, -5.27, 36.39], [-9.53, -7.35, 35.71], [-7.3, -7.9, 34.33], [-11.28, -3.09, 33.65], [-8.61, -4.7, 33.54], [-9.39, -7.67, 33.44], [-3.01, 1.26, 32.77], [-11.12, -3.48, 31.42], [-10.29, -5.55, 30.74], [-7.62, -7.12, 30.51], [-2.86, 0.89, 30.43], [-8.93, -3.96, 29.83], [-10.17, -5.87, 28.46], [-9.4, -7.81, 27.77], [-6.58, -9.65, 27.89], [-8.87, -4.12, 27.61], [-7.96, -6.37, 26.89], [-0.49, 0.07, 48.98], [-7.89, 3.37, 48.28], [-5.32, 1.96, 48.04], [-12.86, -4.0, 48.09], [-12.09, -5.95, 47.42], [-7.81, 3.16, 46.06], [-6.95, 1.05, 45.46], [-6.35, -10.2, 45.33], [-11.96, -6.28, 45.14], [-5.6, 2.67, 44.51], [-6.8, 0.69, 43.15], [-12.86, -4.14, 42.48], [-8.12, 3.89, 42.37], [-5.44, 2.29, 42.27], [-4.59, 0.21, 41.6], [-12.72, -4.47, 40.21], [-11.87, -6.54, 39.54], [-7.13, 1.49, 39.43], [-6.53, -9.75, 39.33], [-8.44, 4.69, 38.65], [-11.74, -6.87, 37.27], [-5.36, 2.06, 36.59], [-4.76, -9.18, 36.49], [-8.3, 4.37, 36.39], [-7.45, 2.29, 35.71], [-5.23, 1.74, 34.33], [-6.45, -9.97, 33.65], [-12.06, -6.07, 33.54], [-7.32, 1.96, 33.44], [-6.47, -0.11, 32.77], [-6.29, -10.34, 31.42], [-8.22, 4.11, 30.79], [-5.56, 2.51, 30.55], [-6.31, -0.49, 30.43], [-12.37, -5.33, 29.85], [-8.09, 3.77, 28.5], [-7.29, 1.83, 27.84], [-4.54, -0.02, 27.95], [-12.31, -5.54, 27.62], [-5.91, 3.25, 26.89], [-3.94, -1.31, 48.98], [-3.06, -3.51, 48.28], [-8.77, 0.58, 48.04], [-2.5, 0.13, 48.09], [-1.73, -1.82, 47.42], [-2.97, -3.72, 46.06], [-10.4, -0.32, 45.46], [-4.28, -0.56, 45.33], [-1.6, -2.15, 45.14], [-9.05, 1.29, 44.51], [-10.26, -0.69, 43.15], [-2.5, -0.01, 42.48], [-3.28, -2.99, 42.37], [-8.9, 0.91, 42.27], [-8.05, -1.16, 41.6], [-2.37, -0.34, 40.21], [-1.51, -2.42, 39.54], [-10.58, 0.11, 39.43], [-4.46, -0.11, 39.33], [-3.61, -2.19, 38.65], [-1.38, -2.74, 37.27], [-8.81, 0.69, 36.59], [-2.69, 0.46, 36.49], [-3.47, -2.52, 36.39], [-2.62, -4.59, 35.71], [-8.68, 0.36, 34.33], [-4.38, -0.34, 33.65], [-1.7, -1.94, 33.54], [-2.48, -4.92, 33.44], [-9.92, -1.49, 32.77], [-4.23, -0.71, 31.41], [-3.39, -2.77, 30.8], [-9.0, 1.14, 30.63], [-9.75, -1.87, 30.48], [-2.0, -1.2, 29.87], [-3.25, -3.1, 28.55], [-10.74, 0.42, 27.96], [-7.95, -1.4, 27.92], [-1.92, -1.48, 27.63], [-9.37, 1.9, 27.02], [-7.39, -2.69, 48.98], [-6.51, -4.89, 48.28], [-3.94, -6.3, 48.04], [-5.95, -1.24, 48.09], [-5.19, -3.2, 47.42], [-6.43, -5.1, 46.06], [-5.57, -7.21, 45.46], [-7.73, -1.94, 45.33], [-5.05, -3.53, 45.14], [-4.22, -5.59, 44.51], [-5.42, -7.57, 43.15], [-5.95, -1.39, 42.48], [-6.74, -4.37, 42.37], [-4.06, -5.97, 42.27], [-11.5, -2.54, 41.6], [-5.82, -1.72, 40.21], [-4.97, -3.79, 39.54], [-5.75, -6.77, 39.43], [-7.91, -1.49, 39.33], [-7.06, -3.57, 38.65], [-4.83, -4.12, 37.27], [-3.98, -6.19, 36.59], [-6.14, -0.92, 36.49], [-6.92, -3.89, 36.39], [-6.07, -5.97, 35.71], [-3.85, -6.52, 34.33], [-7.83, -1.72, 33.65], [-5.16, -3.32, 33.54], [-5.94, -6.3, 33.44], [-5.09, -8.37, 32.77], [-7.69, -2.11, 31.42], [-6.84, -4.17, 30.75], [-4.17, -5.74, 30.63], [-4.92, -8.74, 30.46], [-5.47, -2.6, 29.86], [-6.72, -4.49, 28.46], [-5.98, -6.47, 27.82], [-11.43, -2.77, 27.88], [-5.35, -2.85, 27.63], [-4.42, -4.99, 27.07]], "relaxed_positions_A": [[-8.29, -2.88, 7.02], [-5.53, -0.98, 8.26], [-9.67, -2.56, 8.62], [-6.91, -2.56, 8.62], [-5.53, -4.15, 8.96], [-8.29, -2.24, 10.21], [-5.52, -0.23, 11.9], [-5.52, -3.79, 13.04], [-4.14, -5.36, 13.48], [-6.91, -5.36, 13.48], [-8.29, -1.42, 13.91], [-8.29, -4.98, 15.05], [-5.52, -3.06, 16.71], [-8.29, -1.11, 17.85], [-6.91, -2.68, 18.29], [-9.67, -2.68, 18.29], [-8.29, -4.24, 18.72], [-5.52, -2.29, 19.86], [-8.36, -0.34, 21.51], [-8.31, -3.94, 22.45], [-6.93, -5.52, 22.9], [-4.17, -5.45, 23.14], [-5.52, -1.55, 23.49], [-5.7, -5.13, 24.58], [-2.76, -2.88, 7.02], [-8.29, 4.53, 8.26], [-4.14, -2.56, 8.62], [-1.39, -2.56, 8.62], [-8.29, 1.35, 8.96], [-2.77, -2.24, 10.21], [-8.29, 5.27, 11.9], [-8.29, 1.71, 13.04], [-6.91, 0.15, 13.48], [-9.67, 0.15, 13.48], [-2.76, -1.42, 13.91], [-2.76, -4.98, 15.05], [-8.29, 2.45, 16.71], [-2.76, -1.11, 17.85], [-1.38, -2.68, 18.29], [-4.14, -2.68, 18.29], [-2.76, -4.24, 18.72], [-8.29, 3.21, 19.87], [-2.65, -0.32, 21.63], [-2.79, -3.85, 22.81], [-9.67, 0.07, 23.16], [-6.91, 0.01, 23.04], [-8.28, 4.1, 23.85], [-8.21, 0.42, 24.66], [-5.53, 2.63, 7.02], [-8.29, -6.49, 8.26], [-6.91, 2.94, 8.62], [-9.67, -8.07, 8.62], [-2.76, 1.35, 8.96], [-5.53, 3.26, 10.21], [-8.29, -5.74, 11.9], [-2.76, 1.71, 13.04], [-1.38, 0.15, 13.48], [-4.14, 0.15, 13.48], [-11.05, -6.92, 13.91], [-5.52, 0.53, 15.05], [-8.29, -8.57, 16.71], [-11.05, -6.62, 17.85], [-9.67, -8.18, 18.29], [-6.91, 2.83, 18.29], [-5.52, 1.26, 18.72], [-8.29, -7.81, 19.86], [-11.23, -5.84, 21.54], [-5.52, 1.58, 22.61], [-4.14, 0.04, 23.12], [-1.39, 0.12, 23.29], [-8.32, -7.08, 23.31], [-2.87, 0.49, 24.78], [-5.53, -8.38, 7.02], [-11.05, -0.98, 8.26], [-6.91, -8.07, 8.62], [-4.15, -8.07, 8.62], [-11.05, -4.15, 8.96], [-5.53, -7.75, 10.21], [-11.05, -0.23, 11.9], [-11.05, -3.79, 13.04], [-9.67, -5.36, 13.48], [-12.43, -5.36, 13.48], [-5.52, -6.92, 13.91], [-5.52, -10.48, 15.05], [-11.05, -3.06, 16.71], [-5.52, -6.62, 17.85], [-4.14, -8.18, 18.29], [-6.91, -8.18, 18.29], [-5.52, -9.75, 18.72], [-11.05, -2.3, 19.87], [-5.42, -5.86, 21.44], [-5.53, -9.31, 22.91], [-12.43, -5.39, 23.24], [-9.68, -5.49, 22.95], [-11.06, -1.48, 23.64], [-10.88, -5.0, 24.65], [-10.84, -4.06, 49.0], [-9.96, -6.26, 48.31], [-7.39, -7.67, 48.07], [-9.4, -2.61, 48.11], [-8.64, -4.57, 47.45], [-9.88, -6.47, 46.09], [-9.02, -8.58, 45.49], [-11.18, -3.31, 45.36], [-8.5, -4.9, 45.17], [-7.67, -6.96, 44.54], [-3.35, 2.07, 43.18], [-9.4, -2.76, 42.51], [-10.19, -5.74, 42.4], [-7.51, -7.34, 42.3], [-6.66, -9.42, 41.62], [-9.27, -3.09, 40.24], [-8.42, -5.16, 39.57], [-9.2, -8.14, 39.46], [-11.36, -2.86, 39.36], [-10.51, -4.94, 38.68], [-8.28, -5.49, 37.3], [-7.43, -7.57, 36.62], [-9.59, -2.29, 36.52], [-10.37, -5.27, 36.42], [-9.52, -7.34, 35.74], [-7.3, -7.89, 34.35], [-11.28, -3.09, 33.68], [-8.61, -4.69, 33.57], [-9.39, -7.67, 33.47], [-3.01, 1.27, 32.8], [-11.12, -3.47, 31.44], [-10.3, -5.54, 30.74], [-7.61, -7.14, 30.52], [-2.87, 0.91, 30.49], [-8.93, -3.96, 29.84], [-10.17, -5.88, 28.48], [-9.41, -7.8, 27.75], [-6.57, -9.67, 27.88], [-8.87, -4.12, 27.63], [-7.94, -6.4, 26.87], [-0.49, 0.07, 49.0], [-7.89, 3.38, 48.31], [-5.32, 1.96, 48.07], [-12.86, -3.99, 48.11], [-12.09, -5.94, 47.45], [-7.81, 3.17, 46.09], [-6.95, 1.06, 45.49], [-6.35, -10.19, 45.36], [-11.95, -6.27, 45.17], [-5.6, 2.67, 44.54], [-6.8, 0.69, 43.18], [-12.86, -4.14, 42.51], [-8.11, 3.89, 42.4], [-5.44, 2.29, 42.3], [-4.59, 0.22, 41.62], [-12.72, -4.46, 40.24], [-11.87, -6.54, 39.57], [-7.13, 1.49, 39.46], [-6.53, -9.74, 39.36], [-8.44, 4.7, 38.68], [-11.74, -6.87, 37.3], [-5.36, 2.07, 36.62], [-4.76, -9.17, 36.52], [-8.3, 4.37, 36.42], [-7.45, 2.29, 35.74], [-5.22, 1.74, 34.35], [-6.45, -9.97, 33.68], [-12.06, -6.07, 33.57], [-7.32, 1.97, 33.47], [-6.47, -0.11, 32.8], [-6.29, -10.34, 31.44], [-8.23, 4.12, 30.79], [-5.54, 2.5, 30.54], [-6.32, -0.47, 30.5], [-12.37, -5.33, 29.86], [-8.09, 3.76, 28.53], [-7.3, 1.85, 27.82], [-4.52, -0.04, 27.94], [-12.34, -5.49, 27.64], [-5.89, 3.21, 26.86], [-3.94, -1.31, 49.0], [-3.05, -3.51, 48.31], [-8.77, 0.59, 48.07], [-2.5, 0.14, 48.11], [-1.73, -1.81, 47.45], [-2.97, -3.72, 46.09], [-10.4, -0.32, 45.49], [-4.28, -0.56, 45.36], [-1.6, -2.15, 45.17], [-9.05, 1.29, 44.54], [-10.26, -0.69, 43.18], [-2.5, -0.01, 42.51], [-3.28, -2.99, 42.4], [-8.89, 0.92, 42.3], [-8.04, -1.16, 41.62], [-2.36, -0.34, 40.24], [-1.51, -2.41, 39.57], [-10.58, 0.11, 39.46], [-4.45, -0.11, 39.36], [-3.6, -2.19, 38.68], [-1.38, -2.74, 37.3], [-8.81, 0.69, 36.62], [-2.69, 0.46, 36.52], [-3.47, -2.51, 36.42], [-2.62, -4.59, 35.74], [-8.68, 0.36, 34.35], [-4.37, -0.33, 33.68], [-1.7, -1.94, 33.57], [-2.48, -4.92, 33.47], [-9.92, -1.49, 32.8], [-4.23, -0.71, 31.44], [-3.4, -2.76, 30.81], [-8.99, 1.13, 30.64], [-9.77, -1.85, 30.53], [-2.01, -1.2, 29.88], [-3.25, -3.11, 28.57], [-10.76, 0.44, 27.94], [-7.93, -1.43, 27.9], [-1.94, -1.45, 27.66], [-9.37, 1.89, 26.99], [-7.39, -2.68, 49.0], [-6.51, -4.88, 48.31], [-3.94, -6.3, 48.07], [-5.95, -1.24, 48.11], [-5.18, -3.19, 47.45], [-6.43, -5.09, 46.09], [-5.57, -7.2, 45.49], [-7.73, -1.94, 45.36], [-5.05, -3.52, 45.17], [-4.21, -5.59, 44.54], [-5.42, -7.57, 43.18], [-5.95, -1.38, 42.51], [-6.73, -4.37, 42.4], [-4.06, -5.96, 42.3], [-11.5, -2.54, 41.62], [-5.82, -1.71, 40.24], [-4.97, -3.79, 39.57], [-5.75, -6.77, 39.46], [-7.91, -1.49, 39.36], [-7.06, -3.56, 38.68], [-4.83, -4.12, 37.3], [-3.98, -6.19, 36.62], [-6.14, -0.91, 36.52], [-6.92, -3.89, 36.42], [-6.07, -5.97, 35.74], [-3.84, -6.52, 34.35], [-7.83, -1.71, 33.68], [-5.16, -3.32, 33.57], [-5.93, -6.29, 33.47], [-5.08, -8.37, 32.8], [-7.68, -2.11, 31.44], [-6.85, -4.16, 30.76], [-4.16, -5.76, 30.62], [-4.93, -8.72, 30.51], [-5.47, -2.6, 29.87], [-6.7, -4.51, 28.5], [-5.97, -6.45, 27.81], [-11.41, -2.79, 27.88], [-5.38, -2.78, 27.65], [-4.4, -5.03, 27.02]], "largest_force_eV_per_A": 0.024}, "notes_on_the_results": {"warnings": ["The comparison with measurements had no search of the whole zone, and took every spin–orbit shift from r²SCAN, so it doesn't test how the edges of Bi₂O₂Se are found here."]}, "run_times": ["structure search with the learned potential PET-MAD and D3 (256 atoms): 662 s on 16 vCPUs (AMD EPYC).", "r²SCAN+rVV10 potentials and edges of a bulk crystal in our DFT code, 2 runs (5 to 6 atoms): 4 to 5 s each on 16 vCPUs (AMD EPYC).", "HSE06 band edges of a bulk crystal in our DFT code, 2 runs (5 to 6 atoms): 6 to 7 s each on 16 vCPUs (AMD EPYC).", "r²SCAN+rVV10 relaxation of a slab in our DFT code, 3 runs (96 to 256 atoms): 72 to 818 s each on 16 vCPUs (AMD EPYC, Intel Xeon).", "r²SCAN+rVV10 single point of a slab in our DFT code, 3 runs (96 to 256 atoms): 36 to 382 s each on 16 vCPUs (AMD EPYC, Intel Xeon).", "HSE06 band edges of SiS₂, at listed points and over the zone, in our DFT code (6 atoms): 10 s on 16 vCPUs (Intel Xeon).", "HSE06 band edges of Bi₂O₂Se, at listed points and over the zone, in our DFT code (5 atoms): 14 s on 16 vCPUs (AMD EPYC).", "HSE06 band edges of Bi₂O₂Se over the zone, without and with spin–orbit coupling, each started from r²SCAN, in our DFT code (5 atoms): 34 s on 16 vCPUs (Intel Xeon)."]}